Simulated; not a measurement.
{"formula": "FrMg4Sb3", "space_group": "P4/mmm", "property": "effective masses", "method": {"name": "r²SCAN+rVV10 without spin–orbit coupling or phonons, as the bare bands' conductivity masses, averaged over each edge's carriers at 300 K", "program": "The DFT code and BoltzTraP2 26.3.1", "known_error": "In our tests against HSE06 with spin–orbit coupling, r²SCAN's mean masses were 8% off for the electrons of 12 semiconductors and 13% off for the holes of nine, which were mostly too light."}, "notes": ["A carrier's mass is the harmonic mean over directions.", "The distance to the next band is the least at one k-point, among the states within 0.1 eV of the edge.", "Spin–orbit coupling on its heavy atoms can change the masses markedly.", "Coordinates of k are in the reciprocal axes of the conventional cell.", "The remaining notes are on the crystal's structure and ground state.", "Nearly all the compounds of Fr from which the hull is built are copies of like elements' compounds, so a missing competing phase is likelier than usual.", "The gap in r²SCAN+rVV10 is typically 20 to 30% too narrow, by our tests.", "With spin–orbit coupling a gap in r²SCAN+rVV10 is usually too narrow, so it needn't be nearer the real one than the gap without."], "values": {"electron_mass_mₑ": 0.34, "electron_masses_by_direction_mₑ": {"in the ab plane": 0.32, "along c": 0.4}, "electron_density_of_states_mass_mₑ": 0.33, "effective_density_of_conduction_states_at_300_K_per_cm3": 4.8e+18, "conduction_bottom_at": "M", "distance_to_the_next_conduction_band_eV": 0.8, "hole_mass_mₑ": 1.1, "hole_masses_by_direction_mₑ": {"in the ab plane": 1.4, "along c": 0.69}, "hole_density_of_states_mass_mₑ": 2.3, "effective_density_of_valence_states_at_300_K_per_cm3": 8.9e+19, "valence_top_at": "near k = (0.05, 0.05, 0)", "distance_to_the_next_valence_band_eV": 0.0}, "structure": {"cell": {"a": 4.725, "c": 11.499}, "sites": [["Fr", "1a", 0, 0, 0], ["Mg", "4i", 0, 0.5, 0.3421], ["Sb", "1b", 0, 0, 0.5], ["Sb", "2h", 0.5, 0.5, 0.2094]], "relaxed_in": "r²SCAN+rVV10", "starting_structure": "a guess, made by putting other elements into another crystal's structure, with its cell estimated from like compounds, by learned potentials and a fit to DFT's volumes"}, "ground_state": {"method": "r²SCAN+rVV10", "program": "dft", "energy_above_hull_meV_per_atom": 0, "magnetic_order": "none"}, "run_times": {"this_property": ["r²SCAN+rVV10 single point with band energies, 2 runs (8 atoms, 32 k-points): 22 s (bands at 1 k-point) and 25 s (bands at 30 k-points) on 4 vCPUs (Intel Xeon).", "r²SCAN+rVV10 single point with band energies, 5 runs (8 atoms, 32 k-points): from 21 s (bands at 137 k-points) to 24 s (bands at 320 k-points) on 16 vCPUs (Intel Xeon), summing to 1.9 min.", "BoltzTraP2, band interpolation and Boltzmann transport (8 atoms, 5 bands, 636 irreducible k-points): 10 s on 4 vCPUs (AMD EPYC).", "Together these used 34 vCPU-minutes."]}}